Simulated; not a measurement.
{"property": "segregation of a dopant, solute or vacancy to a planar fault", "host": "Ti", "host_structure": "hcp", "fault": "top of the slip by 1/3[-1 2 -1 0] on (1 0 -1 0)", "guest": "Au on a site of Ti", "series": ["Guests on sites of Ti at the top of the slip by 1/3[-1 2 -1 0] on (1 0 -1 0) in hcp Ti"], "definition": "A negative one means that the fault binds the guest. The crystal has slipped by 0.35 of the vector, where its energy is highest, so a negative one lowers the barrier to slip.", "method": "r²SCAN, with plane waves and PAW, in a fixed periodic cell of 144 sites, in which the faults lie 23 Å apart and the guest 11.0 Å from its images. The learned potential PET-MAD, which knows no charge, relaxed 15 starts, with the guest or its neighbours pushed off each site. r²SCAN relaxed every atom, from each ideal site, keeping each start's symmetry, with each atomic plane's centre held sideways. The plane waves faded out smoothly about a cutoff of 420 eV, with Gaussian smearing of 0.2 eV, and energies are taken to zero width. It was relaxed on 3×3×1 k-points, and its energy is on 6×6×2. The DFT code's search for lower electronic states ran on each final structure, on the coarser mesh, and included magnetic ones. PBEsol and RPBE repeated the main sites as single points on r²SCAN's structures, at 330 and 330 eV. The structures were scaled by 0.989 for PBEsol and 1.011 for RPBE, which brings the pure host to that functional's own volume. There is no spin–orbit coupling, and no vibration or temperature. Neighbours are listed out to 3.51 Å, or to 1.22 times the nearest one's distance if that is more.", "known_errors": "These segregation energies haven't been checked against measurements. Wider or longer cells, or denser k-meshes, moved the energies of ten substitutional solutes in nonmagnetic elemental metals by 0.005 eV (5%) on average, and at most by 0.02. Larger cells weren't tried in compounds. A search with three times the starts and no symmetry changed one of 13 cases drawn at random, none of them an interstitial, by over 0.01 eV. That was Ni in TiN, by 0.06, which can leave its site in several directions. A metal's expansion is an estimate, corrected by the finer mesh's stress and a guessed stiffness, and can differ by 0.05 Å from its relaxed structure's.", "doubts": ["Some of these results are doubtful; see the notes after them."], "segregation_energy_on_the_site_nearest_the_fault's_middle_eV": {"PBEsol": 0.023, "RPBE": -0.01}, "lowest_site_near_the_fault": {"height_ang": -1.85, "segregation_energy_eV": {"PBEsol": -0.203, "RPBE": -0.259}}, "clean_fault_r2SCAN": {"energy_mJ_per_m2": 294, "expansion_along_the_normal_ang": 0.18, "volume_for_each_site_ang3": 17.45}, "perfect_crystal_r2SCAN": {"space_group": "P6_3/mmc (194)", "unstrained_cell_to_which_the_indices_refer": {"a_ang": 2.936, "b_ang": 2.936, "c_ang": 4.639, "alpha": 90.0, "beta": 90.0, "gamma": 120.0}, "bulk_modulus_at_fixed_shape_and_sites_GPa": 117}, "structures_r2SCAN": {"about": "The atoms are those nearest the guest, in Å from it, with z along the fault's normal.", "cell_ang": [[5.872, -9.278, 0.0], [5.872, 9.278, 0.0], [0.44, 0.0, 23.067]], "at_a_height_of_-0.81_ang": ["Au 0.000 0.000 0.000", "Ti 0.599 0.000 2.568", "Ti -1.334 2.312 -1.087", "Ti -1.334 -2.312 -1.087", "Ti -2.922 0.000 -0.013", "Ti 1.517 2.300 -1.042", "Ti 1.517 -2.300 -1.042", "Ti -1.352 0.000 -2.705", "Ti -0.956 2.385 1.602", "Ti -0.956 -2.385 1.602", "Ti 1.511 0.000 -2.638", "Ti 3.113 0.000 0.139", "Ti 2.046 2.335 1.667", "Ti 2.046 -2.335 1.667", "Ti -2.407 0.000 2.632", "Ti 0.092 2.346 -3.586", "Ti 0.092 -2.346 -3.586", "Ti 3.483 0.000 2.728", "Ti 0.087 4.628 -0.065", "Ti 0.087 -4.628 -0.065", "Ti -3.874 -2.309 1.592", "Ti -3.874 2.309 1.592", "Ti 0.534 2.307 4.179", "Ti 0.534 -2.307 4.179", "Ti -4.293 -2.317 -1.060", "Ti -4.293 2.317 -1.060", "Ti -4.298 0.000 -2.628", "Ti -2.840 -2.319 -3.560", "Ti -2.840 2.319 -3.560", "Ti 4.462 0.000 -2.615"], "at_the_reference": ["Au 0.000 0.000 0.000", "Ti 0.002 -2.315 -1.680", "Ti 0.002 2.315 -1.680", "Ti -1.460 -2.327 0.851", "Ti -1.460 2.327 0.851", "Ti 1.463 -2.327 0.850", "Ti 1.463 2.327 0.850", "Ti 1.419 0.000 2.557", "Ti -1.417 0.000 2.558", "Ti -2.934 0.000 -0.068", "Ti 2.937 0.000 -0.069", "Ti -1.513 0.000 -2.526", "Ti 1.517 0.000 -2.526", "Ti -2.961 -2.356 -1.713", "Ti -2.961 2.356 -1.713", "Ti 2.964 -2.357 -1.713", "Ti 2.964 2.357 -1.713", "Ti 0.001 -2.358 3.435", "Ti 0.001 2.358 3.435", "Ti 0.002 4.580 -0.020", "Ti 0.002 -4.580 -0.020", "Ti -1.468 -2.315 -4.224", "Ti -1.468 2.315 -4.224", "Ti 1.471 -2.316 -4.224", "Ti 1.471 2.316 -4.224", "Ti -4.371 0.000 2.503", "Ti 4.374 0.000 2.503", "Ti -2.924 -2.319 3.393", "Ti -2.924 2.319 3.393", "Ti 2.927 -2.319 3.393"]}, "notes_on_the_results": {"doubts": ["r²SCAN gave the host's atoms moments of up to 0.67 μB, though it isn't a magnet, and magnetised the fault even without a guest. It tends to overstate metals' magnetism."]}, "run_times": ["r²SCAN relaxation of the perfect crystal, in the DFT code (2 atoms): 17 s on 8 vCPUs (AMD EPYC).", "r²SCAN single points of the perfect crystal, in the DFT code (18 atoms): 259 s on 8 vCPUs (AMD EPYC).", "r²SCAN relaxations and single points along a slip, in the DFT code, 2 runs (18 atoms): 1,032 to 3,156 s each on 16 vCPUs (AMD EPYC).", "a search of a guest's sites and forms on the learned potential PET-MAD (144 atoms): 29 s on 16 vCPUs (AMD EPYC).", "r²SCAN runs of the wide cell without a guest, in the DFT code, 2 runs (144 atoms): 187 to 595 s each on 16 vCPUs (AMD EPYC, AMD EPYC 9755).", "r²SCAN relaxation and single point of a guest at one site, in the DFT code, 5 runs (144 atoms): 6,285 to 14,859 s each on 32 vCPUs (AMD EPYC, AMD EPYC 9755, Intel Xeon).", "PBEsol search for the perfect crystal's volume, in the DFT code (2 atoms): 5 s on 8 vCPUs (AMD EPYC).", "PBEsol single points on r²SCAN's structures, in the DFT code, 3 runs (144 atoms): 1,249 to 1,427 s each on 16 vCPUs (AMD EPYC 9755, Intel Xeon).", "RPBE search for the perfect crystal's volume, in the DFT code (2 atoms): 7 s on 8 vCPUs (AMD EPYC).", "RPBE single points on r²SCAN's structures, in the DFT code, 3 runs (144 atoms): 2,527 to 7,064 s each on 16 vCPUs (Intel Xeon)."]}